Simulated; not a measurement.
{"formula": "Y3Rh7Pd2", "space_group": "R-3m", "property": "orbital make-up of the electronic states", "method": {"name": "r²SCAN, with Löwdin's projections of the states", "program": "our DFT code", "known_error": "In our tests on 61 crystals, our DFT code and VASP agreed within 0.05 eV on a centre and 1 point on a share nine times in ten, but another choice of orbitals often changes a share by 10 to 60% of itself, and typically moves a centre by 0.1 eV, or by 0.3 for an early metal's d and 0.7 for a metal's p."}, "notes": ["Our DFT code projects the states on free atoms' orbitals, made orthogonal by Löwdin's method, and our own script averages over energy, so counts and shares are approximate.", "A shell's centre is the mean energy of the middle 80% of its filled states, over all its element's atoms, and its marks are the means around their 10% and 90% points. Its count includes its share of the bonds, so a formally empty shell has one too.", "Energies are from the Fermi level, and states are counted down to −12 eV, or −17 for Y 4d. A shell may have gaps between its marks, so its centre is a mean and needn't be a level. Weight in a distant band can pull a mark far out, and the centre too.", "Densities of states are of both spins, and are converged to about 5%, except beside narrow peaks and in dips. Those at the Fermi level are averaged over about 0.1 eV, so beside a steep edge they take in its tail.", "The rest of the states lies in shells that aren't named, such as most elements' outer s, or in no orbital, as between the atoms. Most metals' empty p shells aren't projected on, so their neighbours' counts and shares take in part of that weight.", "The d shell of Y is wide enough to take in part of the neighbours' states, so its weight in the filled states and at the Fermi level can be too high."], "values": {"filled_shells": {"Y 4d": {"electrons_per_atom": 1.9, "centre_eV": -2.49, "lower_mark_eV": -4.5, "upper_mark_eV": -0.7}, "Rh 4d": {"electrons_per_atom": 8.3, "centre_eV": -2.51, "lower_mark_eV": -4.5, "upper_mark_eV": -0.6}, "Pd 4d": {"electrons_per_atom": 9.2, "centre_eV": -3.12, "lower_mark_eV": -4.7, "upper_mark_eV": -1.1}}, "states_at_the_fermi_level_per_eV_per_atom": 0.73, "mean_states_per_eV_per_atom_in_ranges_from_the_fermi_level": {"−1.5 to 0 eV": 1.31, "−0.3 to 0 eV": 0.95, "0 to 0.3 eV": 0.63, "0 to 1.5 eV": 0.59}, "shares_at_the_fermi_level_percent": {"Rh 4d": 72, "Pd 4d": 10, "Y 4d": 9, "the rest": 10}, "states_at_the_fermi_level_per_eV_per_atom_of_its_element": {"Y 4d": 0.26, "Rh 4d": 0.89, "Pd 4d": 0.42}}, "structure": {"cell": {"a": 5.234, "c": 26.204}, "sites": [["Y", "3a", 0, 0, 0], ["Y", "6c", 0, 0, 0.1394], ["Rh", "3b", 0, 0, 0.5], ["Rh", "18h", 0.1654, 0.8346, 0.2488], ["Pd", "6c", 0, 0, 0.3333]], "relaxed_in": "r²SCAN", "starting_structure": "a guess, made by putting other elements into a known structure and scaling its cell"}, "ground_state": {"method": "r²SCAN", "program": "our DFT code", "energy_above_hull_meV_per_atom": 29, "magnetic_order": "none"}, "notes_on_the_results": {"notes": ["Within 1.5 eV of the Fermi level the density of states, per eV and atom and averaged over about 0.1 eV, is highest (1.64) at −0.85 eV. Within 1.5 eV of the Fermi level it is lowest (0.34) at +1.35 eV."]}, "run_times": {"this_property": ["Our DFT code, r²SCAN single point with density of states (12 atoms, 8×8×8 k-mesh, 15×15×15 k-mesh for the density of states): 87 s on 16 vCPUs (Intel Xeon)."]}}